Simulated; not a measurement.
{"material": "Cmcm ZrSi₂(001) on P-4m2 Si₃Ge(112) [diamond structure (110)]", "family": "metals on semiconductors and insulators", "design": {"substrate": "Si3Ge", "film": "ZrSi2", "fit": 1}, "method": "One abrupt interface between two stoichiometric slabs in vacuum, at 0 K, with the film strained to the substrate. Indices are on the axes of each space group's standard setting. Each crystal was relaxed beforehand in r²SCAN+rVV10 in VASP. The learned potential PET-MAD ranked its faces and endings, and with D3 chose the arrangement, and but for magnetic metals and some other magnets set the film's thinning and inner displacements and each slab's far face, which DFT holds as they are. r²SCAN+rVV10 in our DFT code (PAW, 480 eV, dipole correction) relaxed up to 6 Å on each side of the interface, and the same atoms of each slab alone, for up to three pairs of endings. The values are those of the pair with the highest work of separation less the cost of its two cuts, which is the potential's less what the bare slabs gain in DFT. Band edges are those of the unstrained bulk crystals in HSE06, plus any spin–orbit shift from r²SCAN in VASP, lined up by the atoms' potentials in each slab's middle, and followed to the interface along any field there.", "check_against_measurements": {"summary": "The barriers were compared with published measurements on 249 pairs, whatever face was measured and with a pair's two barriers related by its measured gap, and were 0.45 eV off for electrons and 0.53 for holes (root mean square), with the largest misses on wide gaps. Their differences between two substrates under one metal beat predicting none, though for electrons only narrowly without the gaps of over 5 eV, but those between two metals on one substrate didn't: they were 0.44 eV off against 0.38, though 70% of those measured at 0.2 eV or more had the right sign. The works were compared with those of 62 pairs, mostly from liquid drops on ceramics or glass and then raised by 28% (the median by which the solid metals' calculated surface energies exceed their liquids' measured surface tensions), and were 0.76 J/m² too high on average, most of all on nitrides, SiC and diamond, and their differences were worse than predicting none (1.04 against 0.54 J/m²). The dipole is unchecked. Where two metals' barriers were calculated to differ by 0.65 eV or more, the measured difference was typically a third of that, so a ranking of metals is the calculation's, and may not hold in real contacts. The 25 electron barriers that were calculated at 0.6 eV or less, with 1.5 eV or more for holes, were 0.5 eV too low on average. About a fifth of the library was added after this comparison: most of its magnets, ordered alloys and semimetals, every crystal of over 24 atoms, and those with Pr, Nd or a noble gas. Eleven electron barriers with those metals, seven of them Cr's, were then 0.77 eV off, or 0.43 without Cr on BN, which was 2.2 eV too low. Three more were stopped unfinished.", "properties": {"electron barrier": {"bar": "missed, with an error in a change of substrate of 0.63 eV, against a bar of 0.40 and 1.31 for predicting no change", "least_change_taken_as_resolved": "0.65 eV"}, "hole barrier": {"bar": "missed, with an error in a change of substrate of 0.80 eV, against a bar of 0.40 and 1.71 for predicting no change", "least_change_taken_as_resolved": "0.8 eV"}}, "failed": {"a barrier's change between two metals on one substrate": "an error of 0.44 eV, against a bar of 0.40 and 0.38 for predicting no change", "work of separation": "an error in a change of 1.04 J/m², against a bar of 0.45 and 0.54 for predicting no change"}}, "known_limit": "Against measurements of liquid metals on crystals with a gap, this method's works of separation did worse than predicting no change. They are those of ideal, clean faces, and can be many times the measured ones, above all on diamond, SiC and nitrides.", "warnings": ["Si₃Ge is a small ordered cell, which stands for a crystal whose mixed atoms are usually disordered. Its gap and band edges may differ from a random one's by a few tenths of an eV.", "Nothing tests how far the two crystals would react in time, or whether this interface could be grown. Other faces, endings or oxygen contents can give very different values."], "caution": "Some of these results are doubtful; see the notes after them.", "substrate": {"formula": "Si3Ge", "space_group": "P-4m2", "lattice_lengths_A": [3.868, 3.868, 5.496], "face": "(112)", "cells_in_the_ending": 1, "outer_planes_before_relaxing": "Si₃Ge, Si₃Ge at 2.0 Å", "on_the_relaxed_bare_face": "each element's outermost atom lies at a depth of 0.0 Å for Ge and 0.2 Å for Si", "hse06_gap_eV": 0.82, "r2scan_rvv10_gap_without_spin_orbit_coupling_eV": 0.47, "spin_orbit_coupling_included": true, "bare_ionisation_energy_eV": 5.29, "bare_electron_affinity_eV": 4.47}, "film": {"formula": "ZrSi2", "space_group": "Cmcm", "lattice_lengths_A": [3.682, 14.811, 3.664], "face": "(001)", "cells_in_the_ending": 1, "outer_planes_before_relaxing": "ZrSi₂, ZrSi₂ at 1.8 Å", "on_the_relaxed_bare_face": "each element's outermost atom lies at a depth of 0.0 Å for Si and 0.3 Å for Zr", "note": "The lattice lengths are the unstrained crystal's, and the bare levels the strained film's.", "bare_work_function_eV": 4.53}, "fit": "3 cells of ZrSi₂(001) on 2 of Si₃Ge(112), with [3-10] along [20-1], in 84.8 Å² and 167 atoms; the film is strained by +4.7% and −1.0% in the plane and −0.8% along its normal", "values": {"electron_barrier_eV": 0.32, "hole_barrier_eV": 0.5, "work_of_separation_J_per_m2": 1.95, "shortest_distance_across_A": 2.32, "interface_dipole_eV": -0.27}, "standard_errors": {}, "definitions": {"electron_barrier_eV": "The substrate's conduction edge less the Fermi level.", "hole_barrier_eV": "The Fermi level less the substrate's valence edge.", "work_of_separation_J_per_m2": "The energy to part the interface into two relaxed slabs, with the film still strained.", "shortest_distance_across_A": "The shortest distance between an atom of the substrate and one of the film.", "interface_dipole_eV": "How far joining raises the film's levels against the substrate's, from where a common vacuum level puts them."}, "search": ["the learned potential PET-MAD, with D3's dispersion, relaxed 32 placings, and has a work of separation of 2.14 J/m² for this one", "Si₃Ge ends, before relaxing and in one cell of its face, in Si₃Ge, Si₃Ge at 2.0 Å", "ZrSi₂ ends, before relaxing and in one cell of its face, in ZrSi₂, ZrSi₂ at 1.8 Å", "Si₃Ge's indices are on its ordered cell's axes, and its (112) is the (110) face of its parent diamond structure", "the far face of Si₃Ge, away from the interface, is capped with hydrogen, which the count of atoms includes"], "other_endings": [], "bonding": "shortest distance across 2.32 Å (Si–Si, the film's atom first); contacts within 1.17 times their covalent radii and 0.7 Å of both atoms' shortest: Si–Si 5.9 per nm² at 2.32–2.47 Å, Si–Ge 2.4 per nm² at 2.38–2.49 Å, Zr–Si 7.1 per nm² at 2.59–3.11 Å, Zr–Ge 1.2 per nm² at 3.09 Å", "structure": {"cell_A": [[5.47, 7.754, 0.0], [-5.47, 7.754, 0.0], [0.0, 0.0, 50.4]], "symbols": "Si Ge Si Si Si Ge Si Si Si Ge Si Si Si Ge Si Si Si Ge Si Si Si Ge Si Si Si Ge Si Si Si Ge Si Si Si Ge Si Si Si Ge Si Si Si Ge Si Si Si Ge Si Si H H H H Si Ge Si Si Si Ge Si Si Si Ge Si Si Si Ge Si Si Si Ge Si Si Si Ge Si Si Si Ge Si Si Si Ge Si Si Si Ge Si Si Si Ge Si Si Si Ge Si Si Si Ge Si Si H H H H Zr Si Si Zr Si Si Zr Si Si Zr Si Si Zr Si Si Zr Si Si Zr Si Si Zr Si Si Zr Si Si Zr Si Si Zr Si Si Zr Si Si Zr Si Si Zr Si Si Zr Si Si Zr Si Si Zr Si Si Zr Si Si Zr Si Si Zr Si Si Zr Si Si", "substrate_atoms": 104, "positions_from_the_learned_potential_A": [[1.41, 3.8, 8.62], [2.72, 5.78, 8.63], [-2.75, 9.62, 8.65], [1.35, 7.72, 8.65], [-1.36, 9.61, 10.54], [0.01, 3.82, 10.55], [-0.0, 7.69, 10.56], [-1.37, 13.53, 10.57], [1.37, 7.66, 12.47], [-2.74, 9.63, 12.49], [2.74, 5.75, 12.49], [1.37, 3.84, 12.51], [-1.37, 13.48, 14.41], [0.0, 7.68, 14.43], [0.0, 3.8, 14.43], [-1.37, 9.64, 14.44], [1.37, 3.79, 16.34], [2.74, 5.75, 16.36], [-2.74, 9.63, 16.36], [1.37, 7.71, 16.38], [-1.37, 9.62, 18.28], [-0.0, 3.82, 18.3], [0.0, 7.7, 18.3], [-1.37, 13.54, 18.32], [1.37, 7.69, 20.22], [-2.74, 9.65, 20.24], [2.74, 5.77, 20.24], [1.37, 3.85, 20.26], [-1.37, 13.51, 22.16], [0.0, 7.72, 22.18], [0.0, 3.84, 22.18], [-1.37, 9.68, 22.2], [1.37, 3.83, 24.1], [2.74, 5.79, 24.12], [-2.74, 9.67, 24.12], [1.37, 7.75, 24.14], [-1.38, 9.63, 26.09], [0.01, 3.8, 26.06], [-0.03, 7.72, 26.04], [-1.32, 13.6, 26.01], [1.3, 7.68, 27.95], [-2.59, 9.62, 28.21], [2.68, 5.81, 27.79], [1.5, 3.82, 27.94], [3.88, 6.0, 29.71], [5.38, 7.82, 29.84], [0.17, 3.74, 29.8], [-1.61, 9.2, 30.56], [0.53, 3.8, 7.41], [3.62, 5.8, 7.39], [-1.89, 9.59, 7.42], [0.48, 7.72, 7.44], [1.41, 11.55, 8.62], [-2.75, 5.78, 8.63], [2.72, 9.62, 8.65], [-4.12, 7.72, 8.65], [4.11, 9.61, 10.54], [0.01, 11.57, 10.55], [-0.0, 15.44, 10.56], [-1.37, 5.77, 10.57], [-4.1, 7.66, 12.47], [2.73, 9.63, 12.49], [-2.73, 5.75, 12.49], [1.37, 11.59, 12.51], [-1.37, 5.72, 14.41], [0.0, 15.44, 14.43], [-0.0, 11.56, 14.43], [4.1, 9.64, 14.44], [1.37, 11.55, 16.34], [-2.74, 5.75, 16.36], [2.74, 9.63, 16.36], [-4.1, 7.71, 16.38], [4.1, 9.62, 18.28], [0.0, 11.58, 18.3], [0.0, 15.45, 18.3], [-1.37, 5.78, 18.32], [-4.1, 7.69, 20.22], [2.74, 9.65, 20.24], [-2.74, 5.77, 20.24], [1.37, 11.61, 20.26], [-1.37, 5.76, 22.16], [0.0, 15.47, 22.18], [0.0, 11.6, 22.18], [4.1, 9.68, 22.2], [1.37, 11.58, 24.1], [-2.74, 5.79, 24.12], [2.74, 9.67, 24.12], [-4.1, 7.75, 24.14], [4.07, 9.63, 26.04], [-0.03, 11.6, 26.04], [-5.43, 7.76, 26.08], [-1.35, 5.79, 26.08], [-4.04, 7.73, 28.01], [2.62, 9.68, 27.96], [-2.76, 5.75, 27.97], [1.27, 11.64, 28.03], [-1.5, 5.59, 29.93], [0.12, 7.51, 30.05], [0.14, 12.17, 30.01], [-1.37, 2.03, 29.78], [0.53, 11.55, 7.41], [-1.85, 5.8, 7.39], [3.58, 9.59, 7.42], [-4.99, 7.72, 7.44], [1.69, 12.89, 42.7], [1.69, 3.03, 43.01], [-1.95, 7.26, 42.68], [-1.96, 9.6, 41.12], [-1.95, 4.2, 40.98], [-3.78, 7.37, 41.04], [1.69, 12.92, 39.18], [1.69, 2.65, 39.2], [-1.95, 7.38, 39.16], [-1.96, 9.56, 37.38], [-1.96, 4.26, 37.38], [-3.78, 7.36, 37.38], [1.71, 12.9, 35.58], [1.69, 2.65, 35.58], [-1.94, 7.38, 35.59], [-1.97, 9.62, 33.67], [-1.93, 4.19, 33.79], [-3.77, 7.39, 33.77], [1.8, 12.86, 32.03], [1.55, 2.94, 31.7], [-2.04, 7.32, 32.06], [-0.13, 5.14, 42.7], [-0.13, 10.78, 43.01], [1.7, 7.26, 42.68], [1.69, 9.6, 41.12], [1.69, 4.2, 40.98], [-0.13, 7.37, 41.04], [-0.13, 5.16, 39.18], [-0.13, 10.41, 39.2], [1.69, 7.38, 39.16], [1.69, 9.56, 37.38], [1.69, 4.26, 37.38], [-0.13, 7.36, 37.38], [-0.13, 5.16, 35.59], [-0.14, 10.43, 35.56], [1.69, 7.37, 35.59], [1.69, 9.58, 33.74], [1.65, 4.15, 33.77], [-0.13, 7.4, 33.73], [-0.14, 5.18, 32.11], [-0.04, 10.56, 31.74], [1.65, 7.29, 32.01], [3.52, 5.14, 42.7], [-1.95, 3.03, 43.01], [-0.13, 15.01, 42.68], [-0.13, 1.85, 41.12], [-0.13, 11.95, 40.98], [3.52, 7.37, 41.04], [3.51, 5.16, 39.18], [3.51, 10.41, 39.2], [-0.13, 15.13, 39.16], [-0.13, 1.81, 37.38], [-0.13, 12.01, 37.38], [3.51, 7.36, 37.38], [3.51, 5.14, 35.56], [3.51, 10.42, 35.58], [-0.14, 15.11, 35.59], [-0.13, 1.83, 33.76], [-0.09, 11.96, 33.75], [3.53, 7.38, 33.73], [3.5, 5.09, 32.12], [3.41, 10.47, 31.88], [-0.05, 14.96, 32.15]], "relaxed_positions_A": [[1.41, 3.8, 8.62], [2.72, 5.78, 8.63], [-2.75, 9.62, 8.65], [1.35, 7.72, 8.65], [-1.36, 9.61, 10.54], [0.01, 3.82, 10.55], [-0.0, 7.69, 10.56], [-1.37, 13.53, 10.57], [1.37, 7.66, 12.47], [-2.74, 9.63, 12.49], [2.74, 5.75, 12.49], [1.37, 3.84, 12.51], [-1.37, 13.48, 14.41], [0.0, 7.68, 14.43], [0.0, 3.8, 14.43], [-1.37, 9.64, 14.44], [1.37, 3.79, 16.34], [2.74, 5.75, 16.36], [-2.74, 9.63, 16.36], [1.37, 7.71, 16.38], [-1.37, 9.62, 18.28], [0.0, 3.82, 18.3], [0.0, 7.7, 18.3], [-1.37, 13.54, 18.32], [1.37, 7.69, 20.22], [-2.74, 9.65, 20.24], [2.74, 5.77, 20.24], [1.37, 3.85, 20.26], [-1.37, 13.51, 22.16], [0.0, 7.72, 22.18], [0.0, 3.84, 22.18], [-1.37, 9.68, 22.2], [1.37, 3.83, 24.1], [2.74, 5.79, 24.12], [-2.74, 9.67, 24.12], [1.37, 7.75, 24.14], [-1.38, 9.63, 26.1], [0.01, 3.79, 26.06], [-0.02, 7.73, 26.04], [-1.32, 13.59, 26.0], [1.31, 7.67, 27.96], [-2.58, 9.62, 28.22], [2.69, 5.8, 27.78], [1.51, 3.82, 27.94], [3.9, 5.97, 29.69], [5.37, 7.8, 29.83], [0.22, 3.76, 29.83], [-1.63, 9.18, 30.58], [0.53, 3.8, 7.41], [3.62, 5.8, 7.39], [-1.89, 9.59, 7.42], [0.48, 7.72, 7.44], [1.41, 11.55, 8.62], [-2.75, 5.78, 8.63], [2.72, 9.62, 8.65], [-4.12, 7.72, 8.65], [4.11, 9.61, 10.54], [0.01, 11.57, 10.55], [-0.0, 15.44, 10.56], [-1.37, 5.77, 10.57], [-4.1, 7.66, 12.47], [2.73, 9.63, 12.49], [-2.73, 5.75, 12.49], [1.37, 11.59, 12.51], [-1.37, 5.72, 14.41], [0.0, 15.44, 14.43], [0.0, 11.56, 14.43], [4.1, 9.64, 14.44], [1.37, 11.55, 16.34], [-2.74, 5.75, 16.36], [2.74, 9.63, 16.36], [-4.1, 7.71, 16.38], [4.1, 9.62, 18.28], [0.0, 11.58, 18.3], [0.0, 15.45, 18.3], [-1.37, 5.78, 18.32], [-4.1, 7.69, 20.22], [2.74, 9.65, 20.24], [-2.74, 5.77, 20.24], [1.37, 11.61, 20.26], [-1.37, 5.76, 22.16], [0.0, 15.47, 22.18], [0.0, 11.6, 22.18], [4.1, 9.68, 22.2], [1.37, 11.58, 24.1], [-2.74, 5.79, 24.12], [2.74, 9.67, 24.12], [-4.1, 7.75, 24.14], [4.07, 9.63, 26.05], [-0.03, 11.59, 26.03], [-5.43, 7.76, 26.08], [-1.34, 5.78, 26.07], [-4.03, 7.73, 28.02], [2.63, 9.67, 27.98], [-2.76, 5.74, 27.95], [1.27, 11.62, 28.0], [-1.53, 5.62, 29.94], [0.11, 7.52, 30.06], [0.2, 12.2, 30.0], [-1.33, 2.06, 29.8], [0.53, 11.55, 7.41], [-1.85, 5.8, 7.39], [3.58, 9.59, 7.42], [-4.99, 7.72, 7.44], [1.66, 12.92, 42.72], [1.67, 3.06, 43.02], [-1.98, 7.29, 42.69], [-1.98, 9.63, 41.13], [-1.98, 4.22, 40.99], [-3.81, 7.4, 41.06], [1.66, 12.94, 39.19], [1.66, 2.68, 39.22], [-1.98, 7.41, 39.18], [-1.98, 9.59, 37.4], [-1.98, 4.28, 37.4], [-3.81, 7.38, 37.4], [1.68, 12.91, 35.58], [1.66, 2.68, 35.59], [-1.98, 7.41, 35.6], [-2.0, 9.64, 33.64], [-1.95, 4.19, 33.79], [-3.8, 7.39, 33.78], [1.78, 12.9, 32.05], [1.52, 2.91, 31.74], [-2.08, 7.32, 32.07], [-0.16, 5.17, 42.72], [-0.16, 10.81, 43.02], [1.67, 7.29, 42.69], [1.66, 9.63, 41.13], [1.66, 4.22, 40.99], [-0.16, 7.4, 41.06], [-0.16, 5.19, 39.19], [-0.16, 10.43, 39.22], [1.66, 7.41, 39.18], [1.66, 9.59, 37.4], [1.66, 4.28, 37.4], [-0.16, 7.38, 37.4], [-0.17, 5.16, 35.59], [-0.17, 10.47, 35.57], [1.65, 7.39, 35.59], [1.65, 9.61, 33.74], [1.62, 4.17, 33.77], [-0.14, 7.42, 33.76], [-0.17, 5.22, 32.11], [-0.02, 10.56, 31.75], [1.63, 7.32, 32.02], [3.49, 5.17, 42.72], [-1.98, 3.06, 43.02], [-0.16, 15.04, 42.69], [-0.16, 1.88, 41.13], [-0.16, 11.98, 40.99], [3.49, 7.4, 41.06], [3.49, 5.19, 39.19], [3.49, 10.43, 39.22], [-0.16, 15.16, 39.18], [-0.16, 1.84, 37.4], [-0.16, 12.04, 37.4], [3.49, 7.38, 37.4], [3.49, 5.15, 35.55], [3.49, 10.46, 35.6], [-0.18, 15.13, 35.6], [-0.16, 1.84, 33.78], [-0.14, 11.97, 33.75], [3.51, 7.39, 33.73], [3.46, 5.11, 32.11], [3.42, 10.46, 31.91], [-0.1, 14.99, 32.15]], "largest_force_eV_per_A": 0.024}, "notes_on_the_results": {"warnings": ["Alone, the slab of Si₃Ge has states deep in its gap, as a face that isn't fully reconstructed does. Its bare levels, the dipole and the work may therefore be far from a real surface's, and so may the line-up where the crystals hardly bond."]}, "run_times": ["structure search with the learned potential PET-MAD and D3 (167 atoms): 490 s on 16 vCPUs (AMD EPYC).", "r²SCAN+rVV10 potentials and edges of a bulk crystal in our DFT code (4 atoms): 4 s on 16 vCPUs (AMD EPYC).", "HSE06 band edges of a bulk crystal in our DFT code (4 atoms): 7 s on 16 vCPUs (AMD EPYC).", "r²SCAN+rVV10 relaxation of a slab in our DFT code, 3 runs (63 to 167 atoms): 49 to 423 s each on 16 vCPUs (Intel Xeon).", "r²SCAN+rVV10 single point of a slab in our DFT code, 3 runs (63 to 167 atoms): 87 to 261 s each on 16 vCPUs (AMD EPYC, Intel Xeon)."]}